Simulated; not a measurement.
{"formula": "Ni3Ge2", "space_group": "Pnma", "property": "Bader charges", "method": {"name": "r²SCAN, with Bader's analysis of the density", "program": "our DFT code", "known_error": "In our tests on over 100 crystals, our DFT code's and VASP's mean charges of an element differed by 0.01 e in the median, and by about 0.3 e at most, in perchlorates, where our DFT code's match a calculation with all the electrons."}, "notes": ["Sites are numbered by element in the order of the structure's list, and are given only where an element's atoms differ by 0.05 e or more.", "A Bader charge is not an oxidation state: in a salt it's usually smaller, and in an alloy it also counts how the atoms share the space.", "Our own script averages the atoms' charges, and gives any maximum of the density on a bond between two like atoms of a non-metal or metalloid to those atoms.", "Electrons between the atoms, as in an electride, count as an atom's unless the density has a maximum there."], "caution": "The crystal's structure or ground state is in some doubt; see the notes after the results.", "values": {"mean_charges_e": {"Ni": -0.12, "Ge": 0.19}, "charges_of_unlike_sites_e": {"Ni1": -0.18, "Ni2": -0.1, "Ge1": 0.16, "Ge2": 0.21}, "mean_basin_volumes_Å3": {"Ni": 11.1, "Ge": 14.5}}, "structure": {"cell": {"a": 6.616, "b": 4.932, "c": 7.658}, "sites": [["Ni", "4c", 0.0902, 0.25, 0.1316], ["Ni", "8d", 0.2472, 0.0004, 0.8796], ["Ge", "4c", 0.4067, 0.25, 0.6368], ["Ge", "4c", 0.4394, 0.25, 0.0941]], "relaxed_in": "r²SCAN", "starting_structure": "a guess, made by putting other elements into another crystal's structure, and relaxing or resizing it with learned potentials"}, "ground_state": {"method": "r²SCAN", "program": "our DFT code", "energy_above_hull_meV_per_atom": 0, "magnetic_order": "none"}, "notes_on_the_results": {"notes": ["The remaining notes are on the crystal's structure and ground state.", "Learned potentials relaxed some other structures of this formula and put them higher, and DFT didn't calculate them, so one may still be lower."]}, "run_times": {"this_property": ["Our DFT code, r²SCAN single point with Bader charges (20 atoms, 360 k-points): 35 s on 16 vCPUs (AMD EPYC)."]}}